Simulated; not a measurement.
{"formula": "LaPt2ZnSi", "space_group": "P4/nmm", "property": "surface energy and work function", "of": {"face": "(0 0 1)", "termination": "half a plane of Zn, with Pt at 1.55 Å beneath it as cut"}, "method": {"name": "r²SCAN on a slab", "program": "dft"}, "notes": ["The cut leaves half of one plane on each side, and a face that ends in a whole plane can have very different values.", "The cut breaks 22.2 La–Zn (3.36 Å), 22.2 Pt–Zn (2.63 Å) and 11.1 Zn–Zn (3.00 Å) bonds per nm², for the two new faces together.", "The slab is bare and stoichiometric. A learned potential (PET-OMat) chose its cut and starting positions, from which r²SCAN relaxed it.", "The values leave out spin–orbit coupling."], "caution": "Some of these results are doubtful; see the notes after them.", "values": {"surface_energy_J_per_m2": null, "work_function_eV": null}, "structure": {"origin_choice": 2, "cell": {"a": 4.244, "c": 10.454}, "sites": [["La", "2c", 0.25, 0.25, 0.2503], ["Pt", "2a", 0.75, 0.25, 0], ["Pt", "2c", 0.25, 0.25, 0.6485], ["Zn", "2b", 0.75, 0.25, 0.5], ["Si", "2c", 0.25, 0.25, 0.8791]], "relaxed_in": "r²SCAN", "starting_structure": "a guess, made by putting other elements into another crystal's structure, and relaxing or resizing it with learned potentials", "slab": {"atoms": 20, "thickness_A": 10.5, "surface_cell": {"a": 4.24, "b": 8.49, "gamma": 90.0}}}, "ground_state": {"method": "r²SCAN", "program": "dft", "energy_above_hull_meV_per_atom": 1, "magnetic_order": "none"}, "notes_on_the_results": {"notes": ["More than 3.5 Å below the face, neighbouring atoms move 0.5 Å against each other as the slab relaxes, so it may no longer be a piece of this crystal. So its figures are unreliable, and none is given as a value."], "on_the_method": {"known_error": "None applies, since it gives no value."}}, "run_times": {"this_property": ["The learned potential PET-OMat, first guess at the structure, which DFT may not use (10 atoms): 12 s on 4 vCPUs (AMD EPYC).", "The learned potential PET-OMat, screening and relaxations of candidate slabs, 3 runs (at most 112 atoms): from 30 s (1 face) to 3.0 min (13 faces) on 16 vCPUs (Intel Xeon), summing to 4.0 min.", "r²SCAN relaxation in a fixed cell, 4 runs (cell with vacuum): from 13 s (10 atoms, 81 k-points, 5 steps) to 65 s (40 atoms, 18 k-points, 5 steps) on 16 vCPUs (Intel Xeon), summing to 3.1 min.", "r²SCAN single point, 7 runs: from 13 s (10 atoms, 1,183 k-points) to 2.1 min (40 atoms, 45 k-points, cell with vacuum) on 16 vCPUs (Intel Xeon), summing to 6.5 min.", "r²SCAN single point (10 atoms, 169 k-points, cell with vacuum): 44 s on 4 vCPUs (Intel Xeon).", "Together these used 3.7 vCPU-hours.", "These runs were for 4 cuts of its faces together."]}}